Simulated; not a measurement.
{"series": "Pt clusters on bare MgO(100)", "what_changes": "the number of atoms", "about": "These values are gathered from the members' own records, and the series may have further members that aren't given here. A pair of members is compared in the methods that have both. The methods disagree on it if two put it in opposite orders, each by more than any stated margin, and it's otherwise too close to tell if one is within that margin. Signs are counted likewise. A percentage is null where the mean size is within the margin. Agreement between methods doesn't show that they're right.", "quantities": [{"quantity": "heaped less flat, for the whole cluster (positive if flat is lower), in eV", "methods_and_checks": ["Slab DFT in our DFT code, on the lowest flat and heaped clusters that a search with learned potentials and DFT found. Each semilocal method relaxed those, and any hybrid's or VASP's values are single points. A positive binding is a gain. One that breaks or much stretches a bond of the slab counts as reacted, and is used only where no other was found, or where most clusters react. A cluster is heaped if an atom sits on top of others, or stands over 1.2 Å above one and clearly further from the slab, so an upright one counts. Any other is called flat, and can be tilted, puckered or even three-dimensional. Either may be a saddle. This method missed our own marks against measurements. In r²SCAN+rVV10, dimers' binding on metals had a median error of 47% (0.09 eV; always guessing the measured median gives 34%), too strong in 6 of 14, with the right sign in 10 of 11 changes over 0.1 eV. Lone atoms' binding, nearly all on metals, had a median error of 26% (0.53 eV; always guessing the measured median gives 15%), too strong in 21 of 26, with the right sign in 48 of 62 changes over 0.1 eV. Whether the flat cluster of six is the lower gave the observed wetting in 50 of 59 pairs, and wrongly said 'wets' in 9 and 'does not wet' in 0, while guessing that metals alone are wetted gets 50. No nitride, silica or passivated face was among these. The search can miss a form's lowest cluster, and the slab, its mesh or a sheet's cell can be too small. A search of twice the effort from another seed, on 25 random pairs whose surface mostly stays intact, ended over 0.1 eV lower for 8 of 129 structures and as much higher for 1 (by at most 1.2 eV, or 11% of that one's binding against free atoms). It found 6 forms that the first hadn't, and missed 3. With a denser mesh (and a metal one layer thicker) or a wider sheet, the binding per atom of 12 clusters of four against free atoms moved by at most 0.09 eV (2%). Heaped less flat moved by at most 0.11 eV (10% of its mean size), but for one case whose new search missed the lowest heap, by 2.0 eV."], "members": [{"member": "2 atoms", "note": "Its own record lists doubts.", "r²SCAN+rVV10": -0.01, "PBEsol": -0.1, "rev-vdW-DF2": -0.19, "HSE06+D3(BJ)": 0.28}, {"member": "3 atoms", "note": "Its own record lists doubts.", "r²SCAN+rVV10": -0.89, "PBEsol": -0.88, "rev-vdW-DF2": -0.89}, {"member": "4 atoms", "note": "Its flat form's atoms differ in height by 0.9 Å, so that form isn't a level layer. Its own record lists doubts.", "r²SCAN+rVV10": -1.79, "PBEsol": -1.69, "rev-vdW-DF2": -1.48, "HSE06+D3(BJ)": -1.98}, {"member": "5 atoms", "note": "Its own record lists doubts.", "r²SCAN+rVV10": -2.37, "PBEsol": -2.38, "rev-vdW-DF2": -2.1}, {"member": "6 atoms", "note": "Its flat form's atoms differ in height by 0.9 Å, so that form isn't a level layer. Its own record lists doubts.", "r²SCAN+rVV10": -1.99, "PBEsol": -2.09, "rev-vdW-DF2": -2.06, "HSE06+D3(BJ)": -1.8}], "agreement": {"margin": 0.05, "all methods": {"on_each_member's_sign": {"agree": 4, "disagree": 1}, "on_each_pair's_order": {"agree": 8, "disagree": 1, "too_close_to_tell": 1}}, "PBEsol against r²SCAN+rVV10": {"on_each_member's_sign": {"agree": 4, "disagree": 0, "too_close_to_tell": 1}, "on_each_pair's_order": {"agree": 10, "disagree": 0}, "mean_difference": -0.018, "mean_absolute_difference_as_percent_of_the_mean_size": 4.4, "mean_absolute_difference_in_changes_between_members_as_percent_of_their_mean_size": 8.6}, "rev-vdW-DF2 against r²SCAN+rVV10": {"on_each_member's_sign": {"agree": 4, "disagree": 0, "too_close_to_tell": 1}, "on_each_pair's_order": {"agree": 9, "disagree": 0, "too_close_to_tell": 1}, "mean_difference": 0.066, "mean_absolute_difference_as_percent_of_the_mean_size": 11.8, "mean_absolute_difference_in_changes_between_members_as_percent_of_their_mean_size": 22.7}, "HSE06+D3(BJ) against r²SCAN+rVV10": {"on_each_member's_sign": {"agree": 2, "disagree": 0, "too_close_to_tell": 1}, "on_each_pair's_order": {"agree": 2, "disagree": 1}, "mean_difference": 0.0967, "mean_absolute_difference_as_percent_of_the_mean_size": 17.7, "mean_absolute_difference_in_changes_between_members_as_percent_of_their_mean_size": 24.2}}}, {"quantity": "binding of the last atom, against a lone adatom, in eV", "methods_and_checks": ["Slab DFT in our DFT code, on the lowest flat and heaped clusters that a search with learned potentials and DFT found. Each semilocal method relaxed those, and any hybrid's or VASP's values are single points. A positive binding is a gain. One that breaks or much stretches a bond of the slab counts as reacted, and is used only where no other was found, or where most clusters react. A cluster is heaped if an atom sits on top of others, or stands over 1.2 Å above one and clearly further from the slab, so an upright one counts. Any other is called flat, and can be tilted, puckered or even three-dimensional. Either may be a saddle. This method missed our own marks against measurements. In r²SCAN+rVV10, dimers' binding on metals had a median error of 47% (0.09 eV; always guessing the measured median gives 34%), too strong in 6 of 14, with the right sign in 10 of 11 changes over 0.1 eV. Lone atoms' binding, nearly all on metals, had a median error of 26% (0.53 eV; always guessing the measured median gives 15%), too strong in 21 of 26, with the right sign in 48 of 62 changes over 0.1 eV. Whether the flat cluster of six is the lower gave the observed wetting in 50 of 59 pairs, and wrongly said 'wets' in 9 and 'does not wet' in 0, while guessing that metals alone are wetted gets 50. No nitride, silica or passivated face was among these. The search can miss a form's lowest cluster, and the slab, its mesh or a sheet's cell can be too small. A search of twice the effort from another seed, on 25 random pairs whose surface mostly stays intact, ended over 0.1 eV lower for 8 of 129 structures and as much higher for 1 (by at most 1.2 eV, or 11% of that one's binding against free atoms). It found 6 forms that the first hadn't, and missed 3. With a denser mesh (and a metal one layer thicker) or a wider sheet, the binding per atom of 12 clusters of four against free atoms moved by at most 0.09 eV (2%). Heaped less flat moved by at most 0.11 eV (10% of its mean size), but for one case whose new search missed the lowest heap, by 2.0 eV."], "members": [{"member": "2 atoms", "note": "Its own record lists doubts.", "r²SCAN+rVV10": 0.85, "PBEsol": 0.87, "rev-vdW-DF2": 0.83, "HSE06+D3(BJ)": 0.62}, {"member": "3 atoms", "note": "Its own record lists doubts.", "r²SCAN+rVV10": 2.15, "PBEsol": 2.28, "rev-vdW-DF2": 2.0}, {"member": "4 atoms", "note": "Its flat form's atoms differ in height by 0.9 Å, so that form isn't a level layer. Its own record lists doubts.", "r²SCAN+rVV10": 1.92, "PBEsol": 2.02, "rev-vdW-DF2": 1.78}, {"member": "5 atoms", "note": "Its own record lists doubts.", "r²SCAN+rVV10": 2.04, "PBEsol": 2.36, "rev-vdW-DF2": 2.18}, {"member": "6 atoms", "note": "Its flat form's atoms differ in height by 0.9 Å, so that form isn't a level layer. Its own record lists doubts.", "r²SCAN+rVV10": 1.9, "PBEsol": 2.0, "rev-vdW-DF2": 1.94}], "agreement": {"margin": 0.05, "all methods": {"on_each_member's_sign": {"agree": 5, "disagree": 0}, "on_each_pair's_order": {"agree": 8, "disagree": 1, "too_close_to_tell": 1}}, "PBEsol against r²SCAN+rVV10": {"on_each_member's_sign": {"agree": 5, "disagree": 0}, "on_each_pair's_order": {"agree": 8, "disagree": 1, "too_close_to_tell": 1}, "mean_difference": 0.134, "mean_absolute_difference_as_percent_of_the_mean_size": 7.6, "mean_absolute_difference_in_changes_between_members_as_percent_of_their_mean_size": 23.0}, "rev-vdW-DF2 against r²SCAN+rVV10": {"on_each_member's_sign": {"agree": 5, "disagree": 0}, "on_each_pair's_order": {"agree": 8, "disagree": 1, "too_close_to_tell": 1}, "mean_difference": -0.026, "mean_absolute_difference_as_percent_of_the_mean_size": 5.5, "mean_absolute_difference_in_changes_between_members_as_percent_of_their_mean_size": 27.7}}}, {"quantity": "energy per atom over the bulk metal, in eV", "methods_and_checks": ["Slab DFT in our DFT code, on the lowest flat and heaped clusters that a search with learned potentials and DFT found. Each semilocal method relaxed those, and any hybrid's or VASP's values are single points. A positive binding is a gain. One that breaks or much stretches a bond of the slab counts as reacted, and is used only where no other was found, or where most clusters react. A cluster is heaped if an atom sits on top of others, or stands over 1.2 Å above one and clearly further from the slab, so an upright one counts. Any other is called flat, and can be tilted, puckered or even three-dimensional. Either may be a saddle. This method missed our own marks against measurements. In r²SCAN+rVV10, dimers' binding on metals had a median error of 47% (0.09 eV; always guessing the measured median gives 34%), too strong in 6 of 14, with the right sign in 10 of 11 changes over 0.1 eV. Lone atoms' binding, nearly all on metals, had a median error of 26% (0.53 eV; always guessing the measured median gives 15%), too strong in 21 of 26, with the right sign in 48 of 62 changes over 0.1 eV. Whether the flat cluster of six is the lower gave the observed wetting in 50 of 59 pairs, and wrongly said 'wets' in 9 and 'does not wet' in 0, while guessing that metals alone are wetted gets 50. No nitride, silica or passivated face was among these. The search can miss a form's lowest cluster, and the slab, its mesh or a sheet's cell can be too small. A search of twice the effort from another seed, on 25 random pairs whose surface mostly stays intact, ended over 0.1 eV lower for 8 of 129 structures and as much higher for 1 (by at most 1.2 eV, or 11% of that one's binding against free atoms). It found 6 forms that the first hadn't, and missed 3. With a denser mesh (and a metal one layer thicker) or a wider sheet, the binding per atom of 12 clusters of four against free atoms moved by at most 0.09 eV (2%). Heaped less flat moved by at most 0.11 eV (10% of its mean size), but for one case whose new search missed the lowest heap, by 2.0 eV."], "members": [{"member": "2 atoms", "note": "Its own record lists doubts.", "r²SCAN+rVV10": 2.97, "PBEsol": 3.09, "rev-vdW-DF2": 2.84}, {"member": "3 atoms", "note": "Its own record lists doubts.", "r²SCAN+rVV10": 2.4, "PBEsol": 2.48, "rev-vdW-DF2": 2.31}, {"member": "4 atoms", "note": "Its flat form's atoms differ in height by 0.9 Å, so that form isn't a level layer. Its own record lists doubts.", "r²SCAN+rVV10": 2.16, "PBEsol": 2.23, "rev-vdW-DF2": 2.1}, {"member": "5 atoms", "note": "Its own record lists doubts.", "r²SCAN+rVV10": 2.0, "PBEsol": 2.02, "rev-vdW-DF2": 1.89}, {"member": "6 atoms", "note": "Its flat form's atoms differ in height by 0.9 Å, so that form isn't a level layer. Its own record lists doubts.", "r²SCAN+rVV10": 1.92, "PBEsol": 1.94, "rev-vdW-DF2": 1.8}], "agreement": {"margin": 0.04, "all methods": {"on_each_member's_sign": {"agree": 5, "disagree": 0}, "on_each_pair's_order": {"agree": 10, "disagree": 0}}, "PBEsol against r²SCAN+rVV10": {"on_each_member's_sign": {"agree": 5, "disagree": 0}, "on_each_pair's_order": {"agree": 10, "disagree": 0}, "mean_difference": 0.062, "mean_absolute_difference_as_percent_of_the_mean_size": 2.7, "mean_absolute_difference_in_changes_between_members_as_percent_of_their_mean_size": 10.4}, "rev-vdW-DF2 against r²SCAN+rVV10": {"on_each_member's_sign": {"agree": 5, "disagree": 0}, "on_each_pair's_order": {"agree": 10, "disagree": 0}, "mean_difference": -0.102, "mean_absolute_difference_as_percent_of_the_mean_size": 4.5, "mean_absolute_difference_in_changes_between_members_as_percent_of_their_mean_size": 6.8}}}]}